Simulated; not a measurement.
{"property": "segregation of a dopant, solute or vacancy to a planar fault", "host": "GaN", "host_structure": "zinc-blende", "fault": "intrinsic stacking fault on (1 1 1)", "guest": "interstitial Cu, at a charge of +1", "series": ["Interstitials at the intrinsic stacking fault on (1 1 1) in zinc-blende GaN"], "definition": "A segregation energy is that of the cell with the guest at a site, less that with it at the reference, 9.4 Å from the fault's middle. A negative one means that the fault binds the guest. The cell has a uniform background of opposite charge, and no free carriers. The record is for this charge alone, which needn't be the stable one. The fault is polar: in r²SCAN an electron's potential energy steps by +0.177 eV across it, as the height rises towards the cation face. So a positive guest lies 0.177 eV higher anywhere below the fault, until free carriers screen the step. Its energies are shifted to count from the crystal on the other side, with the repeated cell's own field taken out. Every method takes r²SCAN's step, so they agree more than they otherwise would.", "method": "r²SCAN, with plane waves and PAW, in a fixed periodic cell of 192 sites, in which the faults lie 21 Å apart and the guest 11.0 Å from its images. The learned potential PET-MAD, which knows no charge, relaxed 34 starts, in the empty spheres and bonds near the fault and far from it. r²SCAN relaxed every atom from 22 starts, among them the potential's lowest forms, shaken and without symmetry. The plane waves faded out smoothly about a cutoff of 510 eV, with Gaussian smearing of 0.01 eV, and energies are taken to zero width. The k-mesh was 2×2×1, shifted off Γ. The DFT code's search for lower electronic states ran on each final structure, and included magnetic ones. HSE06 and PBEsol repeated the main sites as single points on r²SCAN's structures, at 480 and 480 eV. The structures were scaled by 1.000 for PBEsol, which brings the pure host to that functional's own volume. There is no spin–orbit coupling, and no vibration or temperature. Neighbours are listed out to 2.38 Å, or to 1.22 times the nearest one's distance if that is more.", "known_errors": "No segregation energy has been checked against a measurement. Wider or longer cells moved ten guests' energies by 0.003 eV (3%) on average, and at most by 0.019. A search with about three times the starts, and harder shakes, changed one of 32 cases drawn at random by over 0.01 eV: an interstitial H, by 0.08. None of those guests had a lone pair.", "segregation_energy_on_the_lowest_site_found_in_the_fault's_own_layers_eV": {"r2SCAN": 0.179, "HSE06": 0.194, "PBEsol": 0.173}, "agreement": "The methods agree on the sign. They span 0.021, or 12% of their mean size.", "lowest_site_near_the_fault": {"height_ang": 4.22, "segregation_energy_eV": {"r2SCAN": 0.009, "HSE06": 0.003, "PBEsol": 0.012}}, "sites": [{"height_ang": -0.9, "segregation_energy_eV": {"r2SCAN": 0.264}, "r2SCAN": {"neighbours_ang": "3 N at 1.985, 3 Ga at 2.358, 3 Ga at 2.405", "bader_charge_e": 0.46, "gap_on_a_mesh_that_misses_the_band_edges_eV": 2.86}}, {"height_ang": 1.7, "segregation_energy_eV": {"r2SCAN": 0.179, "HSE06": 0.194, "PBEsol": 0.173}, "r2SCAN": {"neighbours_ang": "3 N at 1.984, 3 Ga at 2.355, 3 Ga at 2.408", "bader_charge_e": 0.46, "gap_on_a_mesh_that_misses_the_band_edges_eV": 2.85}}, {"height_ang": -3.59, "segregation_energy_eV": {"r2SCAN": 0.172}, "r2SCAN": {"neighbours_ang": "1 N at 2.007, 3 N at 2.018, 3 Ga at 2.379, 3 Ga at 2.395", "bader_charge_e": 0.45, "gap_on_a_mesh_that_misses_the_band_edges_eV": 2.81}}, {"height_ang": -4.18, "segregation_energy_eV": {"r2SCAN": 1.567}, "r2SCAN": {"neighbours_ang": "1 Ga at 2.157, 3 Ga at 2.183, 3 N at 2.239, 3 N at 2.298", "bader_charge_e": 0.5, "gap_on_a_mesh_that_misses_the_band_edges_eV": 2.52}}, {"height_ang": 4.22, "segregation_energy_eV": {"r2SCAN": 0.009, "HSE06": 0.003, "PBEsol": 0.012}, "r2SCAN": {"neighbours_ang": "3 N at 2.013, 1 N at 2.018, 3 Ga at 2.384, 3 Ga at 2.390", "bader_charge_e": 0.45, "gap_on_a_mesh_that_misses_the_band_edges_eV": 2.83}}, {"height_ang": -8.78, "segregation_energy_eV": {"r2SCAN": 0.178}, "r2SCAN": {"neighbours_ang": "1 N at 2.011, 3 N at 2.016, 3 Ga at 2.382, 3 Ga at 2.391", "bader_charge_e": 0.45, "gap_on_a_mesh_that_misses_the_band_edges_eV": 2.78}}, {"height_ang": 8.81, "segregation_energy_eV": {"r2SCAN": 1.394}, "r2SCAN": {"neighbours_ang": "1 Ga at 2.155, 3 Ga at 2.184, 2 N at 2.234, 1 N at 2.240, 1 N at 2.299, 2 N at 2.304", "bader_charge_e": 0.5, "gap_on_a_mesh_that_misses_the_band_edges_eV": 2.46}}, {"height_ang": 9.4, "role": "the reference", "stands_at_eV": 0.0, "r2SCAN": {"neighbours_ang": "1 N at 2.011, 3 N at 2.016, 3 Ga at 2.383, 3 Ga at 2.391", "bader_charge_e": 0.45, "gap_on_a_mesh_that_misses_the_band_edges_eV": 2.8}}], "clean_fault_r2SCAN": {"energy_mJ_per_m2": -52.3, "expansion_along_the_normal_ang": -0.007, "volume_for_each_site_ang3": 11.38}, "perfect_crystal_r2SCAN": {"space_group": "F-43m (216)", "unstrained_cell_to_which_the_indices_refer": {"a_ang": 4.499, "b_ang": 4.499, "c_ang": 4.499, "alpha": 90.0, "beta": 90.0, "gamma": 90.0}, "bulk_modulus_at_fixed_shape_and_sites_GPa": 196, "unstrained_gap_eV": 2.18}, "structures_r2SCAN": {"about": "The atoms are those nearest the guest, in Å from it, with z along the fault's normal.", "cell_ang": [[9.543, -5.51, 0.0], [0.0, 11.019, 0.0], [0.0, 0.0, 20.771]], "at_a_height_of_1.7_ang": ["Cu 0.000 0.000 0.000", "N -1.643 -0.949 0.580", "N 0.000 1.898 0.580", "N 1.643 -0.949 0.580", "Ga -1.699 0.981 1.304", "Ga 0.000 -1.961 1.304", "Ga 1.699 0.981 1.304", "Ga -1.656 -0.956 -1.463", "Ga 0.000 1.913 -1.463", "Ga 1.657 -0.956 -1.463", "N -1.599 0.923 -2.043", "N 0.000 -1.846 -2.043", "N 1.599 0.923 -2.043"], "at_the_reference": ["Cu 0.000 0.000 0.000", "N 0.000 0.000 -2.011", "N 1.642 -0.949 0.685", "N 0.000 1.897 0.685", "N -1.643 -0.949 0.685", "Ga 0.000 1.946 -1.375", "Ga -1.685 -0.973 -1.375", "Ga 1.685 -0.973 -1.375", "Ga 1.683 0.971 1.393", "Ga 0.000 -1.944 1.393", "Ga -1.683 0.971 1.393"]}, "run_times": ["r²SCAN relaxation of the perfect crystal, in the DFT code (2 atoms): 8 s on 8 vCPUs (AMD EPYC).", "r²SCAN relaxation of a fault, with single points of it and of the perfect crystal, in the DFT code, 2 runs (16 to 34 atoms): 32 to 112 s each on 16 vCPUs (AMD EPYC).", "a search of a guest's sites and forms on the learned potential PET-MAD (192 atoms): 255 s on 16 vCPUs (AMD EPYC).", "r²SCAN runs of the wide cell without a guest, in the DFT code, 2 runs (192 atoms): 31 to 72 s each on 16 vCPUs (AMD EPYC, Intel Xeon).", "r²SCAN relaxation and single point of a guest at one site, in the DFT code, 22 runs (193 atoms): 300 to 1,382 s each on 16 vCPUs (AMD EPYC, Intel Xeon).", "HSE06 single points on r²SCAN's structures, in the DFT code (193 atoms): 2,362 s on 32 vCPUs (Intel Xeon).", "PBEsol search for the perfect crystal's volume, in the DFT code (2 atoms): 4 s on 8 vCPUs (AMD EPYC).", "PBEsol single points on r²SCAN's structures, in the DFT code, 3 runs (193 atoms): 123 to 349 s each on 16 vCPUs (Intel Xeon)."]}